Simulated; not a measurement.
{"series": "Adsorption of water and the alcohols, ROH, on fluorinated bixbyite In₂O₃(111), with 10.1 F per nm²", "what_changes": "the group R", "about": "These values are gathered from the members' own records, and the series may have further members that aren't given here. A pair of members is compared in the methods that have both. The methods disagree on it if two put it in opposite orders, each by more than any stated margin, and it's otherwise too close to tell if one is within that margin. Signs are counted likewise. A percentage is null where the mean size is within the margin. Agreement between methods doesn't show that they're right.", "quantities": [{"quantity": "adsorption energy, in eV", "methods_and_checks": ["Plane-wave PAW DFT, with one adsorbate in a periodic slab's cell. A learned potential proposed the poses, r²SCAN+rVV10 relaxed the best, and the other functionals took its lowest structure, which they relaxed again on metals and left as it was elsewhere, so another form may be lower in them. Each value is for the lowest structure found in which the adsorbate stays whole, counted from the clean slab and the free adsorbate, and is negative for binding. A member that reacted in every start, or in effect in its lowest structure, is missing. Reactions weren't searched for and no barrier was calculated, so a member with no remark on a lower product may be only metastable too. Members can also differ in their cell, as each one's coverage shows, and unlike surfaces in their slab's thickness and in how fully they're ended."], "members": [{"member": "H2O", "note": "0.6 per nm²; O bonded to the surface's In at 2.18 Å, hydrogen-bonded, with 1 In–O bond of the slab opened; its class is unchecked against measurements", "r²SCAN+rVV10": -1.42, "rev-vdW-DF2": -1.21, "RPBE-D3": -1.05, "HSE06-D3": -1.33, "ωB97M-V": -1.41}, {"member": "MeOH", "note": "0.6 per nm²; O bonded to the surface's In at 2.21 Å, hydrogen-bonded; its class is unchecked against measurements", "r²SCAN+rVV10": -1.39, "rev-vdW-DF2": -1.2, "RPBE-D3": -1.02, "HSE06-D3": -1.29, "ωB97M-V": -1.38}, {"member": "EtOH", "note": "0.6 per nm²; O bonded to the surface's In at 2.17 Å, hydrogen-bonded, with 1 In–O bond of the slab opened; its class is unchecked against measurements", "r²SCAN+rVV10": -1.55, "rev-vdW-DF2": -1.33, "RPBE-D3": -1.15, "HSE06-D3": -1.48, "ωB97M-V": -1.58}], "agreement": {"margin": 0.05, "all methods": {"on_each_member's_sign": {"agree": 3, "disagree": 0}, "on_each_pair's_order": {"agree": 2, "disagree": 0, "too_close_to_tell": 1}}, "rev-vdW-DF2 against r²SCAN+rVV10": {"on_each_member's_sign": {"agree": 3, "disagree": 0}, "on_each_pair's_order": {"agree": 2, "disagree": 0, "too_close_to_tell": 1}, "mean_difference": 0.207, "mean_absolute_difference_as_percent_of_the_mean_size": 14.2, "mean_absolute_difference_in_changes_between_members_as_percent_of_their_mean_size": 18.8}, "RPBE-D3 against r²SCAN+rVV10": {"on_each_member's_sign": {"agree": 3, "disagree": 0}, "on_each_pair's_order": {"agree": 2, "disagree": 0, "too_close_to_tell": 1}, "mean_difference": 0.38, "mean_absolute_difference_as_percent_of_the_mean_size": 26.1, "mean_absolute_difference_in_changes_between_members_as_percent_of_their_mean_size": 18.8}, "HSE06-D3 against r²SCAN+rVV10": {"on_each_member's_sign": {"agree": 3, "disagree": 0}, "on_each_pair's_order": {"agree": 2, "disagree": 0, "too_close_to_tell": 1}, "mean_difference": 0.0867, "mean_absolute_difference_as_percent_of_the_mean_size": 6.0, "mean_absolute_difference_in_changes_between_members_as_percent_of_their_mean_size": 18.7}, "ωB97M-V against r²SCAN+rVV10": {"on_each_member's_sign": {"agree": 3, "disagree": 0}, "on_each_pair's_order": {"agree": 2, "disagree": 0, "too_close_to_tell": 1}, "mean_difference": -0.00333, "mean_absolute_difference_as_percent_of_the_mean_size": 1.1, "mean_absolute_difference_in_changes_between_members_as_percent_of_their_mean_size": 25.0}}}]}